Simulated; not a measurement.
{"subject": "a clean grain boundary", "material": "NiAl (CsCl type)", "boundary": "Σ21 (4-21)[11-2] symmetric tilt boundary", "method": "Plane-wave PAW DFT in our DFT code, at 0 K, without vibrations or spin–orbit coupling. The cell is a periodic bicrystal of 76 atoms, with two equivalent boundaries about 12 Å apart. r²SCAN relaxed its atoms (to 0.01 eV/Å, from a shaken start in place of the program's test for saddles) and its third vector, with the other two held at r²SCAN's bulk lattice. The boundary's energy is the bicrystal's excess over the perfect crystal, on the same k-points in the plane. The work of separation is the energy to part one boundary into two faces in the same repeat, so it has no plastic work and no larger reconstruction. The faces are as the cut leaves them, and may keep part of the boundary. r²SCAN relaxed the faces on a coarser mesh, and their energy is on the bicrystal's. The values in PBEsol and RPBE are single points on r²SCAN's structures, scaled evenly to each method's own bulk volume. The bicrystal's mesh has 96 k-points, a Gaussian smearing of 0.15 eV is extrapolated to none, and the smooth cutoff's middle is 480 eV in r²SCAN, 450 eV in PBEsol and 450 eV in RPBE. The search for lower electronic states was on for these energies.", "search": "Potentials only proposed the structures. 1,242 trials, many with annealing, varied the grains' slide and the boundary's number of atoms, in repeats of up to 2 coincidence cells, at the crystal's own composition. Most ran on the learned potential NEP89, and the learned potential PET-MAD ranked the best. The first two searches, which were independent, ended on the same energy. r²SCAN relaxed 4 candidates, and this is the lowest that ended soundly, or the simplest within 0.003 J/m² plus 0.7% of it. The cut is the weakest that the potential found among 72 flat and wavy ones, with the two weakest compared in r²SCAN.", "lab_check": "Our energies of conducting compounds' boundaries have no lab check, as we found no usable measurement.", "our_tests": "These are of samples from all our crystals. Of 62 boundaries searched again, about three times as long and from other seeds, 4 fell by 3 to 5% in energy and no other by over 1%. In 30, grains 1.7 times as thick changed the energy by 1.3% on average (at most 6.5%), and the excess volume by 0.03 Å (10% of its mean). Relaxing 13 again, with no symmetry and the program's own tolerances and test for saddles, left 12 within 0.5%, while one grain of the other transformed. On six, VASP's r²SCAN was within 3% of our DFT code's in the work of separation, and in the energy within 4%, or 0.003 J/m² for a twin of 0.02.", "doubts": ["Its work of separation is an upper bound, as a larger repeat or a further search may find a weaker cut."], "geometry": {"relation": "The upper grain is the lower one turned by 180° about the boundary's normal.", "disorientation_deg": 44.4, "lower_grain's_directions": {"x": "[11-2]", "y": "[132]"}, "r²SCAN_lattice_constants_A": [2.864, 2.864, 2.864], "in_series": ["symmetric tilt about [11-2], at 44.4° (the tilt angle, which is 0° on (1-10))"]}, "boundary_energy_J_m2": {"r²SCAN": 1.264, "PBEsol": 1.162, "RPBE": 1.039}, "work_of_separation_J_m2": {"r²SCAN": 3.53, "PBEsol": 3.66, "RPBE": 2.88}, "agreement": "The methods agree on the sign of the boundary's energy, and span 18% of r²SCAN's value. The methods agree on the sign of the work of separation, and span 22% of r²SCAN's value.", "r²SCAN_form": {"about": "A bond joins unlike atoms within 3.1 Å, so any between like atoms go uncounted. An atom is disturbed if its nearest shells, of twelve or more atoms, lie, as a root mean square, over a tenth of the shortest bond from their places in either grain. A hole's radius is the distance from its middle to the nearest nucleus. Counts are for one boundary.", "excess_volume_A3_per_A2": 0.38, "repeat_in_coincidence_cells": 1, "repeat's_area_A2": 37.6, "the_boundary's_plane_is": "no mirror or glide plane", "disturbed_atoms_per_nm2": 55.9, "net_bonds_missing_per_nm2": 18.6, "bonds_cut_in_separation_per_nm2": 34.6, "shortest_distances_A": {"bicrystal": {"Al–Al": 2.67, "Al–Ni": 2.25, "Ni–Ni": 2.4}, "bulk": {"Al–Al": 2.86, "Al–Ni": 2.48, "Ni–Ni": 2.86}}, "roomiest_hole's_radius_A": {"bicrystal": 2.06, "bulk": 1.6}}, "r²SCAN_sites": {"about": "The 12 most disturbed of the boundary's unlike sites, and then the bulk's.", "columns": ["element", "height_over_the_boundary_A", "in_each_repeat", "bonds", "shortest_bond_A", "mean_bond_A", "voronoi_volume_A3", "bader_charge_e"], "rows": [["Ni", 0.51, 1, 6, 2.25, 2.52, 11.6, -1.44], ["Al", -0.23, 1, 6, 2.36, 2.49, 13.8, 1.63], ["Ni", -0.61, 1, 7, 2.31, 2.51, 11.7, -1.77], ["Ni", -0.18, 1, 8, 2.41, 2.6, 13.1, -1.73], ["Al", -0.64, 1, 8, 2.46, 2.58, 13.6, 1.62], ["Ni", 0.52, 1, 7, 2.43, 2.55, 11.9, -1.43], ["Al", 0.77, 1, 7, 2.46, 2.55, 13.9, 1.65], ["Al", -1.64, 1, 7, 2.25, 2.41, 11.6, 1.88], ["Al", -1.92, 1, 8, 2.35, 2.59, 13.1, 1.72], ["Al", 1.55, 1, 8, 2.31, 2.5, 12.0, 1.83], ["Ni", 1.79, 1, 7, 2.42, 2.47, 12.0, -1.95], ["Ni", 2.54, 1, 7, 2.36, 2.45, 11.4, -1.96], ["Ni", "bulk", null, 8, 2.48, 2.48, 11.7, -1.94], ["Al", "bulk", null, 8, 2.48, 2.48, 11.7, 1.94]]}, "r²SCAN_other_forms": [{"repeat_in_coincidence_cells": 2, "boundary_energy_J_m2": 1.291, "excess_volume_A3_per_A2": 0.33}, {"repeat_in_coincidence_cells": 1, "boundary_energy_J_m2": 1.328, "excess_volume_A3_per_A2": 0.33}], "r²SCAN_structure": {"about": "The relaxed bicrystal, in Cartesian Å. One boundary lies at z = 12.26, and the other at about 0.", "cell": [[3.507, -5.358, 0.0], [3.507, 5.358, 0.0], [0.0, 0.0, 24.511]], "atoms": ["Ni 2.68 3.14 0.51", "Ni 1.68 -1.48 0.52", "Al 4.03 -0.77 0.77", "Al 1.49 0.85 1.55", "Ni 3.83 1.47 1.79", "Al 2.64 -3.15 2.01", "Ni 4.92 -2.32 2.54", "Al 3.80 3.86 2.59", "Ni 2.67 -0.81 2.97", "Al 5.01 0.00 3.31", "Ni 3.84 -4.58 3.71", "Al 2.67 1.52 3.97", "Ni 4.98 2.29 4.20", "Al 3.80 -2.29 4.62", "Ni 2.67 3.87 4.85", "Al 1.49 -0.78 5.19", "Ni 3.83 0.00 5.51", "Al 6.15 0.77 5.86", "Ni 1.49 1.52 6.13", "Al 3.84 2.29 6.41", "Ni 2.66 -2.28 6.78", "Al 4.98 -1.52 7.10", "Ni 3.79 4.55 7.42", "Al 2.65 -0.01 7.67", "Ni 4.99 0.76 8.08", "Al 3.82 -3.82 8.29", "Ni 2.68 2.25 8.54", "Al 4.98 3.06 8.97", "Ni 3.72 -1.44 9.33", "Al 6.17 -0.82 9.63", "Ni 1.52 -0.01 9.84", "Al 3.85 0.95 10.34", "Ni 2.74 -3.85 10.42", "Al 1.51 2.31 10.62", "Al 2.40 -1.74 11.62", "Ni 4.72 -0.80 11.65", "Al 0.27 0.05 12.02", "Ni 3.33 3.04 12.07", "Ni 4.34 -3.14 12.76", "Ni 5.33 1.48 12.78", "Al 2.99 0.77 13.02", "Al 5.52 -0.85 13.81", "Ni 3.18 -1.47 14.04", "Al 4.38 3.15 14.27", "Ni 2.10 2.32 14.80", "Al 3.22 -3.86 14.85", "Ni 4.34 0.81 15.22", "Al 2.00 0.00 15.56", "Ni 3.17 4.58 15.97", "Al 4.34 -1.52 16.23", "Ni 2.03 -2.29 16.46", "Al 3.21 2.29 16.88", "Ni 4.34 -3.87 17.11", "Al 5.53 0.78 17.45", "Ni 3.19 0.00 17.77", "Al 0.87 -0.77 18.11", "Ni 5.53 -1.52 18.39", "Al 3.17 -2.29 18.67", "Ni 4.36 2.28 19.03", "Al 2.04 1.52 19.35", "Ni 3.22 -4.55 19.67", "Al 4.36 0.01 19.93", "Ni 2.02 -0.76 20.33", "Al 3.19 3.82 20.55", "Ni 4.33 -2.25 20.80", "Al 2.04 -3.06 21.23", "Ni 3.30 1.44 21.58", "Al 0.85 0.82 21.89", "Ni 5.50 0.01 22.10", "Al 3.16 -0.95 22.59", "Ni 4.28 3.85 22.67", "Al 5.50 -2.31 22.88", "Al 4.61 1.74 23.87", "Ni 2.30 0.80 23.90", "Al 6.75 -0.05 24.28", "Ni 3.69 -3.04 24.33"]}, "run_times": ["search for the boundary's low forms, on the learned potential NEP89 (in LAMMPS) and the learned potential PET-MAD, 2 runs: 808 to 823 s each on 16 vCPUs (AMD EPYC).", "r²SCAN relaxation of the bulk, in our DFT code (2 atoms): 13 s on 16 vCPUs (AMD EPYC).", "r²SCAN relaxation of one form of the boundary, with single points of it and of the perfect crystal, in our DFT code, 3 runs (76 atoms): 222 to 327 s each on 16 vCPUs (AMD EPYC).", "r²SCAN relaxation of one form of the boundary, with single points of it and of the perfect crystal, in our DFT code (156 atoms): 380 s on 32 vCPUs (AMD EPYC).", "r²SCAN single points of the bicrystal and the perfect crystal, in our DFT code, 2 runs (76 atoms): 650 to 709 s each on 16 vCPUs (AMD EPYC).", "search for the weakest cut, on the learned potential PET-MAD (76 atoms): 70 s on 16 vCPUs (AMD EPYC).", "r²SCAN relaxation and single point of the cleaved cell, in our DFT code, 2 runs (76 atoms): 774 to 989 s each on 16 vCPUs (AMD EPYC).", "PBEsol relaxation of the bulk, in our DFT code (2 atoms): 12 s on 16 vCPUs (AMD EPYC).", "PBEsol single points of the bicrystal and the perfect crystal, in our DFT code (76 atoms): 299 s on 16 vCPUs (AMD EPYC).", "PBEsol single point of the cleaved cell, in our DFT code (76 atoms): 333 s on 16 vCPUs (AMD EPYC).", "RPBE relaxation of the bulk, in our DFT code (2 atoms): 17 s on 16 vCPUs (AMD EPYC).", "RPBE single points of the bicrystal and the perfect crystal, in our DFT code (76 atoms): 262 s on 16 vCPUs (AMD EPYC).", "RPBE single point of the cleaved cell, in our DFT code (76 atoms): 402 s on 16 vCPUs (AMD EPYC).", "r²SCAN single points of the bicrystal and the perfect crystal, in our DFT code (156 atoms): 1,298 s on 32 vCPUs (AMD EPYC)."]}